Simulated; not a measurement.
{"material": "Pm-3m RuAl(100) on P-43m Cu₃VSe₄(100)", "family": "metals on semiconductors and insulators", "design": {"substrate": "Cu3VSe4", "film": "RuAl", "fit": 1}, "method": "One abrupt interface between two stoichiometric slabs in vacuum, at 0 K, with the film strained to the substrate. Indices are on the axes of each space group's standard setting. Each crystal was relaxed beforehand in r²SCAN+rVV10 in VASP. The learned potential PET-MAD ranked its faces and endings, and with D3 chose the arrangement, and but for magnetic metals and some other magnets set the film's thinning and inner displacements and each slab's far face, which DFT holds as they are. r²SCAN+rVV10 in our DFT code (PAW, 480 eV, dipole correction) relaxed up to 6 Å on each side of the interface, and the same atoms of each slab alone, for up to three pairs of endings. The values are those of the pair with the highest work of separation less the cost of its two cuts, which is the potential's less what the bare slabs gain in DFT. Band edges are those of the unstrained bulk crystals in HSE06, plus any spin–orbit shift from r²SCAN in VASP, lined up by the atoms' potentials in each slab's middle, and followed to the interface along any field there.", "check_against_measurements": {"summary": "The barriers were compared with published measurements on 249 pairs, whatever face was measured and with a pair's two barriers related by its measured gap, and were 0.45 eV off for electrons and 0.53 for holes (root mean square), with the largest misses on wide gaps. Their differences between two substrates under one metal beat predicting none, though for electrons only narrowly without the gaps of over 5 eV, but those between two metals on one substrate didn't: they were 0.44 eV off against 0.38, though 70% of those measured at 0.2 eV or more had the right sign. The works were compared with those of 62 pairs, mostly from liquid drops on ceramics or glass and then raised by 28% (the median by which the solid metals' calculated surface energies exceed their liquids' measured surface tensions), and were 0.76 J/m² too high on average, most of all on nitrides, SiC and diamond, and their differences were worse than predicting none (1.04 against 0.54 J/m²). The dipole is unchecked. Where two metals' barriers were calculated to differ by 0.65 eV or more, the measured difference was typically a third of that, so a ranking of metals is the calculation's, and may not hold in real contacts. The 25 electron barriers that were calculated at 0.6 eV or less, with 1.5 eV or more for holes, were 0.5 eV too low on average. About a fifth of the library was added after this comparison: most of its magnets, ordered alloys and semimetals, every crystal of over 24 atoms, and those with Pr, Nd or a noble gas. Eleven electron barriers with those metals, seven of them Cr's, were then 0.77 eV off, or 0.43 without Cr on BN, which was 2.2 eV too low. Three more were stopped unfinished.", "properties": {"electron barrier": {"bar": "missed, with an error in a change of substrate of 0.63 eV, against a bar of 0.40 and 1.31 for predicting no change", "least_change_taken_as_resolved": "0.65 eV"}, "hole barrier": {"bar": "missed, with an error in a change of substrate of 0.80 eV, against a bar of 0.40 and 1.71 for predicting no change", "least_change_taken_as_resolved": "0.8 eV"}}, "failed": {"a barrier's change between two metals on one substrate": "an error of 0.44 eV, against a bar of 0.40 and 0.38 for predicting no change", "work of separation": "an error in a change of 1.04 J/m², against a bar of 0.45 and 0.54 for predicting no change"}}, "warnings": ["Nothing tests how far the two crystals would react in time, or whether this interface could be grown. Other faces, endings or oxygen contents can give very different values."], "caution": "Some of these results are doubtful; see the notes after them.", "substrate": {"formula": "Cu3VSe4", "space_group": "P-43m", "lattice_lengths_A": [5.546, 5.546, 5.546], "face": "(100)", "cells_in_the_ending": 2, "outer_planes_before_relaxing": "Cu, Se₄ at 1.4 Å, Cu₄V₂ at 2.8 Å", "on_the_relaxed_bare_face": "each element's outermost atom lies at a depth of 0.0 Å for Se, 1.3 Å for Cu and 1.4 Å for V", "hse06_gap_eV": 1.7, "r2scan_rvv10_gap_without_spin_orbit_coupling_eV": 0.99, "spin_orbit_coupling_included": true, "bare_ionisation_energy_eV": 5.94, "bare_electron_affinity_eV": 4.24}, "film": {"formula": "RuAl", "space_group": "Pm-3m", "lattice_lengths_A": [2.979, 2.979, 2.979], "face": "(100)", "cells_in_the_ending": 1, "outer_planes_before_relaxing": "Ru, Al at 1.5 Å, Ru at 3.0 Å", "on_the_relaxed_bare_face": "each element's outermost atom lies at a depth of 0.0 Å for Ru and 1.3 Å for Al", "note": "The lattice lengths are the unstrained crystal's, and the bare levels the strained film's.", "bare_work_function_eV": 4.39}, "fit": "13 cells of RuAl(100) on 4 of Cu₃VSe₄(100), with [02-3] along [001], in 123.1 Å² and 232 atoms; the film is strained by +3.3% and +3.3% in the plane and −2.6% along its normal", "values": {"electron_barrier_eV": 0.97, "hole_barrier_eV": 0.73, "work_of_separation_J_per_m2": 2.4, "shortest_distance_across_A": 2.36, "interface_dipole_eV": -0.82}, "standard_errors": {}, "definitions": {"electron_barrier_eV": "The substrate's conduction edge less the Fermi level.", "hole_barrier_eV": "The Fermi level less the substrate's valence edge.", "work_of_separation_J_per_m2": "The energy to part the interface into two relaxed slabs, with the film still strained.", "shortest_distance_across_A": "The shortest distance between an atom of the substrate and one of the film.", "interface_dipole_eV": "How far joining raises the film's levels against the substrate's, from where a common vacuum level puts them."}, "search": ["the learned potential PET-MAD, with D3's dispersion, relaxed 32 placings of 2 pairs of endings, and has a work of separation of 2.63 J/m² for this one", "Cu₃VSe₄(100) is made neutral by a partly filled outer plane, and ends, before relaxing and in 2 cells of its face, in Cu, Se₄ at 1.4 Å, Cu₄V₂ at 2.8 Å", "RuAl ends, before relaxing and in one cell of its face, in Ru, Al at 1.5 Å, Ru at 3.0 Å"], "other_endings": [], "bonding": "shortest distance across 2.36 Å (Ru–V, the film's atom first); contacts within 1.17 times their covalent radii and 0.7 Å of both atoms' shortest: Ru–V 8.1 per nm² at 2.36–3.12 Å, Ru–Se 21.1 per nm² at 2.38–2.96 Å, Ru–Cu 13.0 per nm² at 2.42–3.14 Å, Al–Cu 0.8 per nm² at 2.66 Å, Al–V 0.8 per nm² at 2.89 Å", "structure": {"cell_A": [[0.0, 11.093, 0.0], [-11.093, 0.0, 0.0], [0.0, 0.0, 46.08]], "symbols": "Cu Se Se Se Se Cu Cu V Cu Cu V Se Se Se Se Cu Cu Se Se Se Se Cu Cu V Cu Cu V Se Se Se Se Cu Cu Se Se Se Se Cu Cu V Cu Cu V Se Se Se Se Cu Cu Se Se Se Se Cu Cu V Cu Cu V Se Se Se Se Cu Cu Se Se Se Se Cu Cu V Cu Cu V Se Se Se Se Cu Cu Se Se Se Se Cu Cu V Cu Cu V Se Se Se Se Cu Cu Se Se Se Se Cu Cu V Cu Cu V Se Se Se Se Cu Cu Se Se Se Se Cu Cu V Cu Cu V Se Se Se Se Cu Al Ru Al Ru Al Ru Al Ru Al Ru Al Ru Al Ru Al Ru Al Ru Al Ru Al Ru Al Ru Al Ru Al Ru Al Ru Al Ru Al Ru Al Ru Al Ru Al Ru Al Ru Al Ru Al Ru Al Ru Al Ru Al Ru Al Ru Al Ru Al Ru Al Ru Al Ru Al Ru Al Ru Al Ru Al Ru Al Ru Al Ru Al Ru Al Ru Al Ru Al Ru Al Ru Al Ru Al Ru Al Ru Al Ru Al Ru Al Ru Al Ru Al Ru Al Ru Al Ru", "substrate_atoms": 128, "positions_from_the_learned_potential_A": [[-2.78, 8.32, 7.04], [-1.39, 9.7, 8.18], [-4.17, 6.93, 8.18], [-1.47, 4.08, 8.13], [-9.64, 7.0, 8.13], [-11.08, 8.27, 9.52], [-8.37, 5.56, 9.52], [-2.78, 8.31, 9.58], [-0.02, 2.81, 9.52], [-2.74, 5.52, 9.52], [-2.78, 2.77, 9.49], [-9.68, 4.13, 10.89], [-1.42, 6.96, 10.89], [-9.68, 9.67, 10.87], [-1.42, 1.41, 10.87], [-2.77, 8.32, 12.3], [-2.77, 2.77, 12.3], [-1.42, 9.68, 13.72], [-4.13, 6.96, 13.72], [-1.42, 4.13, 13.72], [-9.68, 6.96, 13.72], [-0.0, 8.32, 15.07], [-8.32, 5.55, 15.07], [-2.77, 8.32, 15.07], [-0.0, 2.77, 15.07], [-2.77, 5.55, 15.07], [-2.77, 2.77, 15.07], [-9.68, 4.13, 16.43], [-1.42, 6.96, 16.43], [-9.68, 9.68, 16.43], [-1.42, 1.42, 16.43], [-2.77, 8.32, 17.85], [-2.77, 2.77, 17.85], [-1.42, 9.68, 19.26], [-4.13, 6.96, 19.26], [-1.42, 4.13, 19.26], [-9.68, 6.96, 19.26], [-0.0, 8.32, 20.62], [-8.32, 5.55, 20.62], [-2.77, 8.32, 20.62], [-0.0, 2.77, 20.62], [-2.77, 5.55, 20.62], [-2.77, 2.77, 20.62], [-9.68, 4.13, 21.98], [-1.42, 6.96, 21.98], [-9.68, 9.68, 21.98], [-1.42, 1.42, 21.98], [-2.85, 8.23, 23.43], [-2.55, 2.97, 23.4], [-2.32, 9.65, 25.5], [-4.01, 6.83, 25.0], [-1.27, 4.47, 24.65], [-9.96, 7.03, 24.62], [-0.47, 8.28, 25.82], [-8.42, 5.57, 25.61], [-3.07, 7.94, 27.16], [-11.09, 3.16, 26.02], [-3.02, 5.02, 26.12], [-2.51, 2.99, 27.65], [-9.42, 4.2, 27.63], [-1.2, 6.39, 27.34], [-9.18, 10.11, 27.21], [-11.07, 1.49, 27.8], [-3.9, 0.67, 27.64], [-8.33, 2.77, 7.04], [-6.93, 4.16, 8.18], [-9.72, 1.38, 8.18], [-7.01, 9.63, 8.13], [-4.09, 1.46, 8.13], [-5.53, 2.72, 9.52], [-2.82, 0.02, 9.52], [-8.32, 2.77, 9.58], [-5.57, 8.36, 9.52], [-8.28, 11.07, 9.52], [-8.32, 8.31, 9.49], [-4.13, 9.67, 10.89], [-6.97, 1.41, 10.89], [-4.13, 4.12, 10.87], [-6.97, 6.96, 10.87], [-8.32, 2.77, 12.3], [-8.32, 8.32, 12.3], [-6.96, 4.13, 13.72], [-9.68, 1.42, 13.72], [-6.96, 9.68, 13.72], [-4.13, 1.42, 13.72], [-5.55, 2.77, 15.07], [-2.77, 11.09, 15.07], [-8.32, 2.77, 15.07], [-5.55, 8.32, 15.07], [-8.32, 11.09, 15.07], [-8.32, 8.32, 15.07], [-4.13, 9.68, 16.43], [-6.96, 1.42, 16.43], [-4.13, 4.13, 16.43], [-6.96, 6.96, 16.43], [-8.32, 2.77, 17.85], [-8.32, 8.32, 17.85], [-6.96, 4.13, 19.26], [-9.68, 1.42, 19.26], [-6.96, 9.68, 19.26], [-4.13, 1.42, 19.26], [-5.55, 2.77, 20.62], [-2.77, 11.09, 20.62], [-8.32, 2.77, 20.62], [-5.55, 8.32, 20.62], [-8.32, 11.09, 20.62], [-8.32, 8.32, 20.62], [-4.13, 9.68, 21.98], [-6.96, 1.42, 21.98], [-4.13, 4.13, 21.98], [-6.96, 6.96, 21.98], [-8.18, 2.92, 23.35], [-8.41, 8.24, 23.33], [-6.73, 4.2, 24.73], [-9.69, 1.67, 24.66], [-6.86, 9.43, 24.63], [-3.4, 1.95, 25.65], [-5.41, 2.97, 26.39], [-1.54, 10.08, 27.74], [-8.22, 2.9, 26.05], [-5.75, 7.86, 26.04], [-8.07, 0.17, 25.46], [-8.46, 8.28, 25.99], [-5.6, 9.47, 27.82], [-7.02, 1.38, 27.26], [-4.88, 4.97, 27.77], [-7.53, 6.79, 27.64], [-10.32, 8.27, 27.94], [-7.51, 6.71, 39.04], [-5.37, 7.14, 37.87], [-7.5, 6.71, 36.29], [-5.37, 7.14, 34.9], [-7.51, 6.72, 33.45], [-5.38, 7.14, 31.97], [-7.5, 6.71, 30.6], [-5.36, 7.18, 28.86], [-8.36, 10.98, 39.04], [-6.23, 0.31, 37.87], [-8.36, 10.98, 36.29], [-6.23, 0.31, 34.9], [-8.35, 10.98, 33.45], [-6.22, 0.33, 32.0], [-8.33, 11.02, 30.57], [-6.15, 0.32, 29.17], [-10.07, 8.42, 39.04], [-7.93, 8.84, 37.87], [-10.06, 8.42, 36.29], [-7.93, 8.85, 34.9], [-10.06, 8.42, 33.44], [-7.94, 8.85, 31.95], [-10.07, 8.4, 30.57], [-7.84, 8.88, 28.94], [-9.21, 4.15, 39.04], [-7.08, 4.58, 37.87], [-9.21, 4.15, 36.29], [-7.08, 4.58, 34.9], [-9.21, 4.16, 33.45], [-7.07, 4.59, 31.99], [-9.19, 4.13, 30.63], [-7.01, 4.69, 29.01], [-10.92, 1.6, 39.04], [-8.79, 2.02, 37.87], [-10.92, 1.59, 36.29], [-8.79, 2.02, 34.9], [-10.91, 1.6, 33.46], [-8.77, 2.03, 31.99], [-10.87, 1.64, 30.67], [-8.76, 2.16, 28.92], [-1.53, 10.13, 39.04], [-10.49, 10.55, 37.87], [-1.53, 10.13, 36.29], [-10.49, 10.55, 34.9], [-1.52, 10.13, 33.45], [-10.47, 10.55, 31.99], [-1.49, 10.11, 30.63], [-10.46, 10.66, 29.15], [-3.24, 7.57, 39.04], [-1.11, 7.99, 37.87], [-3.24, 7.57, 36.29], [-1.11, 7.99, 34.9], [-3.25, 7.55, 33.45], [-1.12, 7.98, 32.0], [-3.3, 7.51, 30.59], [-1.28, 7.9, 29.16], [-0.68, 5.86, 39.04], [-9.64, 6.28, 37.87], [-0.68, 5.86, 36.29], [-9.64, 6.29, 34.9], [-0.68, 5.86, 33.45], [-9.65, 6.29, 31.98], [-0.67, 5.84, 30.6], [-9.52, 6.16, 29.08], [-2.39, 3.3, 39.04], [-0.25, 3.72, 37.87], [-2.38, 3.3, 36.29], [-0.25, 3.73, 34.9], [-2.39, 3.31, 33.45], [-0.26, 3.74, 31.98], [-2.39, 3.34, 30.58], [-0.27, 3.62, 29.0], [-4.09, 0.74, 39.04], [-1.96, 1.16, 37.87], [-4.09, 0.74, 36.29], [-1.96, 1.17, 34.9], [-4.09, 0.74, 33.45], [-1.96, 1.18, 32.0], [-4.09, 0.72, 30.62], [-1.93, 1.19, 29.16], [-5.8, 9.27, 39.04], [-3.67, 9.7, 37.87], [-5.8, 9.27, 36.29], [-3.67, 9.7, 34.9], [-5.81, 9.27, 33.45], [-3.65, 9.68, 32.01], [-5.8, 9.26, 30.66], [-3.64, 9.61, 29.12], [-4.95, 5.01, 39.04], [-2.81, 5.43, 37.87], [-4.94, 5.01, 36.29], [-2.81, 5.43, 34.9], [-4.94, 5.01, 33.46], [-2.82, 5.43, 31.97], [-4.95, 5.01, 30.63], [-2.8, 5.4, 28.91], [-6.65, 2.45, 39.04], [-4.52, 2.87, 37.87], [-6.65, 2.45, 36.29], [-4.52, 2.87, 34.9], [-6.64, 2.46, 33.45], [-4.51, 2.88, 31.99], [-6.67, 2.5, 30.58], [-4.44, 2.92, 29.05]], "relaxed_positions_A": [[-2.78, 8.32, 7.04], [-1.39, 9.7, 8.18], [-4.17, 6.93, 8.18], [-1.47, 4.08, 8.13], [-9.64, 7.0, 8.13], [-11.08, 8.27, 9.52], [-8.37, 5.56, 9.52], [-2.78, 8.31, 9.58], [-0.02, 2.81, 9.52], [-2.74, 5.52, 9.52], [-2.78, 2.77, 9.49], [-9.68, 4.13, 10.89], [-1.42, 6.96, 10.89], [-9.68, 9.67, 10.87], [-1.42, 1.41, 10.87], [-2.77, 8.32, 12.3], [-2.77, 2.77, 12.3], [-1.42, 9.68, 13.72], [-4.13, 6.96, 13.72], [-1.42, 4.13, 13.72], [-9.68, 6.96, 13.72], [0.0, 8.32, 15.07], [-8.32, 5.55, 15.07], [-2.77, 8.32, 15.07], [0.0, 2.77, 15.07], [-2.77, 5.55, 15.07], [-2.77, 2.77, 15.07], [-9.68, 4.13, 16.43], [-1.42, 6.96, 16.43], [-9.68, 9.68, 16.43], [-1.42, 1.42, 16.43], [-2.77, 8.32, 17.85], [-2.77, 2.77, 17.85], [-1.42, 9.68, 19.26], [-4.13, 6.96, 19.26], [-1.42, 4.13, 19.26], [-9.68, 6.96, 19.26], [0.0, 8.32, 20.62], [-8.32, 5.55, 20.62], [-2.77, 8.32, 20.62], [0.0, 2.77, 20.62], [-2.77, 5.55, 20.62], [-2.77, 2.77, 20.62], [-9.68, 4.13, 21.98], [-1.42, 6.96, 21.98], [-9.68, 9.68, 21.98], [-1.42, 1.42, 21.98], [-2.93, 8.16, 23.39], [-2.58, 2.95, 23.36], [-2.45, 9.63, 25.56], [-4.0, 6.81, 25.06], [-1.27, 4.41, 24.65], [-10.01, 7.11, 24.64], [-0.46, 8.46, 25.82], [-8.49, 5.61, 25.64], [-3.09, 7.93, 27.32], [-11.02, 3.12, 25.96], [-2.95, 5.02, 26.16], [-2.48, 2.93, 27.73], [-9.46, 4.19, 27.6], [-1.19, 6.45, 27.31], [-9.15, 10.11, 27.26], [-11.13, 1.51, 27.81], [-3.82, 0.63, 27.54], [-8.33, 2.77, 7.04], [-6.93, 4.16, 8.18], [-9.72, 1.38, 8.18], [-7.01, 9.63, 8.13], [-4.09, 1.46, 8.13], [-5.53, 2.72, 9.52], [-2.82, 0.02, 9.52], [-8.32, 2.77, 9.58], [-5.57, 8.36, 9.52], [-8.28, 11.07, 9.52], [-8.32, 8.31, 9.49], [-4.13, 9.67, 10.89], [-6.97, 1.41, 10.89], [-4.13, 4.12, 10.87], [-6.97, 6.96, 10.87], [-8.32, 2.77, 12.3], [-8.32, 8.32, 12.3], [-6.96, 4.13, 13.72], [-9.68, 1.42, 13.72], [-6.96, 9.68, 13.72], [-4.13, 1.42, 13.72], [-5.55, 2.77, 15.07], [-2.77, 11.09, 15.07], [-8.32, 2.77, 15.07], [-5.55, 8.32, 15.07], [-8.32, 11.09, 15.07], [-8.32, 8.32, 15.07], [-4.13, 9.68, 16.43], [-6.96, 1.42, 16.43], [-4.13, 4.13, 16.43], [-6.96, 6.96, 16.43], [-8.32, 2.77, 17.85], [-8.32, 8.32, 17.85], [-6.96, 4.13, 19.26], [-9.68, 1.42, 19.26], [-6.96, 9.68, 19.26], [-4.13, 1.42, 19.26], [-5.55, 2.77, 20.62], [-2.77, 11.09, 20.62], [-8.32, 2.77, 20.62], [-5.55, 8.32, 20.62], [-8.32, 11.09, 20.62], [-8.32, 8.32, 20.62], [-4.13, 9.68, 21.98], [-6.96, 1.42, 21.98], [-4.13, 4.13, 21.98], [-6.96, 6.96, 21.98], [-8.2, 2.9, 23.33], [-8.4, 8.24, 23.32], [-6.81, 4.25, 24.7], [-9.67, 1.61, 24.64], [-6.83, 9.42, 24.63], [-3.47, 2.04, 25.65], [-5.47, 3.06, 26.3], [-1.46, 10.04, 27.68], [-8.25, 2.91, 26.03], [-5.8, 7.81, 26.05], [-8.0, 0.17, 25.51], [-8.46, 8.32, 25.99], [-5.57, 9.48, 27.85], [-6.98, 1.45, 27.26], [-4.86, 4.95, 27.82], [-7.53, 6.8, 27.63], [-10.35, 8.28, 27.96], [-7.49, 6.72, 39.07], [-5.36, 7.14, 37.9], [-7.49, 6.71, 36.32], [-5.36, 7.14, 34.93], [-7.51, 6.73, 33.48], [-5.38, 7.14, 32.0], [-7.5, 6.7, 30.63], [-5.31, 7.21, 28.87], [-8.35, 10.98, 39.07], [-6.21, 0.31, 37.9], [-8.35, 10.98, 36.32], [-6.21, 0.31, 34.93], [-8.34, 10.97, 33.48], [-6.21, 0.33, 32.03], [-8.3, 11.03, 30.56], [-6.07, 0.37, 29.18], [-10.05, 8.42, 39.07], [-7.92, 8.85, 37.9], [-10.05, 8.42, 36.32], [-7.92, 8.85, 34.93], [-10.05, 8.42, 33.47], [-7.93, 8.86, 31.98], [-10.05, 8.4, 30.6], [-7.82, 8.86, 29.0], [-9.2, 4.16, 39.07], [-7.07, 4.58, 37.9], [-9.2, 4.15, 36.32], [-7.07, 4.58, 34.93], [-9.2, 4.16, 33.49], [-7.06, 4.59, 32.04], [-9.17, 4.13, 30.66], [-6.96, 4.68, 29.09], [-10.91, 1.6, 39.07], [-8.77, 2.02, 37.9], [-10.91, 1.59, 36.32], [-8.77, 2.02, 34.93], [-10.9, 1.59, 33.49], [-8.76, 2.02, 32.03], [-10.84, 1.65, 30.67], [-8.76, 2.19, 28.97], [-1.52, 10.13, 39.07], [-10.48, 10.55, 37.9], [-1.52, 10.13, 36.32], [-10.48, 10.55, 34.93], [-1.51, 10.13, 33.48], [-10.45, 10.56, 32.02], [-1.47, 10.11, 30.7], [-10.49, 10.65, 29.18], [-3.23, 7.57, 39.07], [-1.09, 7.99, 37.9], [-3.23, 7.57, 36.32], [-1.09, 7.99, 34.93], [-3.24, 7.54, 33.49], [-1.12, 7.97, 32.02], [-3.33, 7.5, 30.6], [-1.29, 7.96, 29.21], [-0.67, 5.86, 39.07], [-9.63, 6.29, 37.9], [-0.67, 5.86, 36.32], [-9.63, 6.29, 34.93], [-0.67, 5.85, 33.48], [-9.64, 6.29, 32.0], [-0.66, 5.82, 30.61], [-9.51, 6.15, 29.1], [-2.37, 3.3, 39.07], [-0.24, 3.73, 37.9], [-2.37, 3.3, 36.32], [-0.24, 3.73, 34.93], [-2.38, 3.32, 33.49], [-0.25, 3.73, 32.02], [-2.38, 3.34, 30.59], [-0.29, 3.62, 29.04], [-4.08, 0.74, 39.07], [-1.95, 1.17, 37.9], [-4.08, 0.74, 36.32], [-1.95, 1.17, 34.93], [-4.08, 0.74, 33.49], [-1.94, 1.2, 32.03], [-4.08, 0.73, 30.69], [-1.96, 1.1, 29.2], [-5.79, 9.28, 39.07], [-3.65, 9.7, 37.9], [-5.79, 9.27, 36.32], [-3.65, 9.7, 34.93], [-5.8, 9.28, 33.48], [-3.65, 9.66, 32.04], [-5.8, 9.28, 30.67], [-3.56, 9.7, 29.15], [-4.93, 5.01, 39.07], [-2.8, 5.43, 37.9], [-4.93, 5.01, 36.32], [-2.8, 5.43, 34.93], [-4.92, 5.01, 33.48], [-2.81, 5.43, 31.99], [-4.93, 5.02, 30.65], [-2.75, 5.39, 28.93], [-6.64, 2.45, 39.07], [-4.51, 2.87, 37.9], [-6.64, 2.45, 36.32], [-4.51, 2.87, 34.93], [-6.63, 2.46, 33.48], [-4.49, 2.88, 32.0], [-6.68, 2.51, 30.6], [-4.43, 2.85, 29.06]], "largest_force_eV_per_A": 0.057}, "notes_on_the_results": {"known_limit": "No atom of Cu₃VSe₄ moved so far in the joined cell, so that slab may have rearranged differently there, or not at all. Against measurements of liquid metals on crystals with a gap, this method's works of separation did worse than predicting no change. They are those of ideal, clean faces, and can be many times the measured ones, above all on diamond, SiC and nitrides.", "warnings": ["Cu₃VSe₄'s bare levels, and so the dipole, are those of its partly filled plane, and may be far from a real surface's. So may the line-up, where the crystals hardly bond.", "The joined cell has rearranged, moving an atom of Cu in Cu₃VSe₄ by 2.8 Å, and another search could end elsewhere.", "The crystals have begun to react or mix, and the values include that. These atoms have lost at least half of their shortest bonds to their own crystal, and are bonded to the other: 1 V of Cu₃VSe₄ (from Se to Ru), 1 Cu of Cu₃VSe₄ (from Se to Ru) and 1 Se of Cu₃VSe₄ (from Cu to Ru).", "Alone, the slab of Cu₃VSe₄ has rearranged, moving an atom of Cu by 3.9 Å, much as in the joined cell. Its bare levels are that slab's, and the work is measured against it."]}, "run_times": ["structure search with the learned potential PET-MAD and D3 (232 atoms): 736 s on 16 vCPUs (AMD EPYC).", "r²SCAN+rVV10 potentials and edges of a bulk crystal in our DFT code (8 atoms): 6 s on 16 vCPUs (Intel Xeon).", "HSE06 band edges of a bulk crystal in our DFT code (8 atoms): 11 s on 16 vCPUs (Intel Xeon).", "r²SCAN+rVV10 relaxation of a slab in our DFT code, 3 runs (104 to 232 atoms): 149 to 1,331 s each on 16 vCPUs (AMD EPYC, Intel Xeon).", "r²SCAN+rVV10 single point of a slab in our DFT code (232 atoms): 714 s on 60 vCPUs (AMD EPYC).", "r²SCAN+rVV10 single point of a slab in our DFT code, 2 runs (104 to 128 atoms): 112 to 535 s each on 16 vCPUs (AMD EPYC)."]}